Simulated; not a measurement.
{"formula": "La2YSbO7", "space_group": "Imma", "property": "effective masses", "method": {"name": "r²SCAN without spin–orbit coupling or phonons, as the bare bands' conductivity masses, averaged over each edge's carriers at 300 K", "program": "The DFT code and BoltzTraP2 26.3.1", "known_error": "In our tests against HSE06 with spin–orbit coupling, r²SCAN's mean masses were 8% off for the electrons of 12 semiconductors and 13% off for the holes of nine, which were mostly too light."}, "notes": ["A carrier's mass is the harmonic mean over directions.", "The distance to the next band is the least at one k-point, among the states within 0.1 eV of the edge.", "Coordinates of k are in the reciprocal axes of the conventional cell.", "The remaining notes are on the crystal's structure and ground state.", "The gap in r²SCAN is typically 20 to 30% too narrow, by our tests."], "structure": {"cell": {"a": 7.644, "b": 7.741, "c": 10.881}, "sites": [["La", "4a", 0, 0, 0], ["La", "4c", 0.25, 0.25, 0.25], ["Y", "4d", 0.25, 0.25, 0.75], ["Sb", "4b", 0, 0, 0.5], ["O", "4e", 0, 0.25, 0.1296], ["O", "4e", 0, 0.25, 0.4436], ["O", "4e", 0, 0.25, 0.857], ["O", "16j", 0.1899, 0.0252, 0.6231]], "relaxed_in": "r²SCAN", "starting_structure": "a guess, made by putting other elements into another crystal's structure, and relaxing or resizing it with learned potentials"}, "values": {"electron_mass_mₑ": 0.57, "electron_masses_by_direction_mₑ": {"along c": 0.52, "along b": 0.56, "along a": 0.63}, "electron_density_of_states_mass_mₑ": 0.55, "effective_density_of_conduction_states_at_300_K_per_cm3": 1e+19, "conduction_bottom_at": "Γ", "distance_to_the_next_conduction_band_eV": 1.33, "hole_mass_mₑ": 1.5, "hole_masses_by_direction_mₑ": {"along a": 0.74, "along b": 2.2, "along c": 3.8}, "hole_density_of_states_mass_mₑ": 1.7, "effective_density_of_valence_states_at_300_K_per_cm3": 5.5e+19, "valence_top_at": "zone-boundary point k = (0, 0, 1)", "distance_to_the_next_valence_band_eV": 0.22}, "ground_state": {"method": "r²SCAN", "program": "dft", "energy_above_hull_meV_per_atom": 0, "magnetic_order": "none"}, "run_times": {"this_property": ["r²SCAN single point with band energies, 5 runs (22 atoms, 3×3×3 k-mesh): from 9 s (bands at 38 k-points) to 27 s (bands at 320 k-points) on 16 vCPUs (AMD EPYC), summing to 97 s.", "BoltzTraP2, band interpolation and Boltzmann transport (22 atoms, 4 bands, 418 irreducible k-points): 4 s on 4 vCPUs (Intel Xeon).", "Together these used 26 vCPU-minutes."]}}